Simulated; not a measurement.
{"property": "segregation of a dopant, solute or vacancy to a planar fault", "host": "SiC", "host_structure": "zinc-blende", "fault": "antiphase boundary on (1 1 0)", "guest": "O on a site of Si, neutral", "series": ["Guests on sites of Si at the antiphase boundary on (1 1 0) in zinc-blende SiC"], "definition": "A segregation energy is that of the cell with the guest at a site, less that with it at the reference, 8.5 Å from the fault's middle. A negative one means that the fault binds the guest. The two elements change places across the boundary, so that as built like atoms bond, as many of each. As the clean fault relaxed, its two sides moved 0.4 Å sideways from the ideal structure's. The record is for this charge alone, which needn't be the stable one.", "method": "r²SCAN, with plane waves and PAW, in a fixed periodic cell of 352 sites, in which the faults lie 17 Å apart and the guest 10.7 Å from its images. The learned potential PET-MAD, which knows no charge, relaxed 23 starts, with the guest or its neighbours pushed off each site. r²SCAN relaxed every atom, from each ideal site and from a form off it, and from six pushes of the guest or a neighbour, shaken and without symmetry. The plane waves faded out smoothly about a cutoff of 540 eV, with Gaussian smearing of 0.01 eV, and energies are taken to zero width. The k-mesh was 2×2×1, shifted off Γ. The DFT code's search for lower electronic states ran on each final structure, and included magnetic ones. HSE06 and PBEsol repeated the main sites as single points on r²SCAN's structures, at 510 and 510 eV. The structures were scaled by 1.000 for PBEsol, which brings the pure host to that functional's own volume. There is no spin–orbit coupling, and no vibration or temperature. Neighbours are listed out to 2.30 Å, or to 1.22 times the nearest one's distance if that is more.", "known_errors": "No segregation energy has been checked against a measurement. Wider or longer cells moved ten guests' energies by 0.003 eV (3%) on average, and at most by 0.019. A search with about three times the starts, and harder shakes, changed one of 32 cases drawn at random by over 0.01 eV: an interstitial H, by 0.08. None of those guests had a lone pair.", "doubts": ["Some of these results are doubtful; see the notes after them."], "segregation_energy_on_the_site_nearest_the_fault's_middle_eV": {"r2SCAN": -4.22, "HSE06": -4.221, "PBEsol": -4.066}, "agreement": "The methods agree on the sign. They span 0.155, or 4% of their mean size.", "sites": [{"height_ang": -0.87, "segregation_energy_eV": {"r2SCAN": -4.22, "HSE06": -4.221, "PBEsol": -4.066}, "r2SCAN": {"without_the_guest": {"neighbours_ang": "1 C at 1.869, 2 C at 1.894, 1 Si at 2.290"}, "neighbours_ang": "1 C at 1.511, 1 Si at 1.689", "move_off_the_site_ang": 0.7, "moment_muB": 0.0, "gap_on_a_mesh_that_misses_the_band_edges_eV": 1.25}}, {"height_ang": -2.32, "segregation_energy_eV": {"r2SCAN": -1.097, "HSE06": -1.098, "PBEsol": -1.227}, "r2SCAN": {"without_the_guest": {"neighbours_ang": "2 C at 1.884, 1 C at 1.900, 1 C at 1.925"}, "neighbours_ang": "1 C at 1.540, 1 C at 1.545", "move_off_the_site_ang": 0.52, "moment_muB": 0.05, "gap_on_a_mesh_that_misses_the_band_edges_eV": 0.69}}, {"height_ang": -3.91, "segregation_energy_eV": {"r2SCAN": -0.318}, "r2SCAN": {"without_the_guest": {"neighbours_ang": "1 C at 1.866, 1 C at 1.881, 2 C at 1.886"}, "neighbours_ang": "1 C at 1.529, 1 C at 1.538", "move_off_the_site_ang": 0.47, "moment_muB": -0.0, "gap_on_a_mesh_that_misses_the_band_edges_eV": 1.23}}, {"height_ang": -5.43, "segregation_energy_eV": {"r2SCAN": -0.097}, "r2SCAN": {"without_the_guest": {"neighbours_ang": "2 C at 1.886, 1 C at 1.891, 1 C at 1.899"}, "neighbours_ang": "2 C at 1.551", "move_off_the_site_ang": 0.48, "moment_muB": 0.01, "gap_on_a_mesh_that_misses_the_band_edges_eV": 1.06}}, {"height_ang": -6.98, "segregation_energy_eV": {"r2SCAN": 0.009}, "r2SCAN": {"without_the_guest": {"neighbours_ang": "2 C at 1.882, 2 C at 1.887"}, "neighbours_ang": "2 C at 1.550", "move_off_the_site_ang": 0.46, "moment_muB": -0.0, "gap_on_a_mesh_that_misses_the_band_edges_eV": 1.11}}, {"height_ang": 8.52, "role": "the reference", "stands_at_eV": 0.0, "r2SCAN": {"without_the_guest": {"neighbours_ang": "4 C at 1.888"}, "neighbours_ang": "2 C at 1.554", "move_off_the_site_ang": 0.47, "moment_muB": -0.01, "gap_on_a_mesh_that_misses_the_band_edges_eV": 1.09}}], "relaxation_volume_at_the_reference_from_the_cell's_pressure_r2SCAN_ang3": 1.2, "clean_fault_r2SCAN": {"energy_mJ_per_m2": 2265, "expansion_along_the_normal_ang": 0.091, "volume_for_each_site_ang3": 10.39}, "perfect_crystal_r2SCAN": {"space_group": "F-43m (216)", "unstrained_cell_to_which_the_indices_refer": {"a_ang": 4.356, "b_ang": 4.356, "c_ang": 4.356, "alpha": 90.0, "beta": 90.0, "gamma": 90.0}, "bulk_modulus_at_fixed_shape_and_sites_GPa": 227, "unstrained_gap_eV": 1.72}, "structures_r2SCAN": {"about": "The atoms are those nearest the guest, in Å from it, with z along the fault's normal.", "cell_ang": [[6.161, -8.713, 0.0], [6.161, 8.713, 0.0], [0.0, 0.0, 34.066]], "at_a_height_of_-0.87_ang": ["O 0.000 0.000 0.000", "C 0.000 -0.491 -1.429", "Si 0.000 -0.810 1.482", "C -1.754 1.973 0.114", "C 1.754 1.973 0.114", "Si -1.568 -1.516 -1.512", "Si 1.568 -1.516 -1.512", "C -1.533 -1.884 1.511", "C 1.533 -1.884 1.511", "C -1.553 -2.605 0.052", "C 1.553 -2.605 0.052", "C 0.000 0.282 3.032", "Si 0.000 0.710 -2.973", "Si 3.085 0.693 -0.065", "Si -3.085 0.693 -0.065", "C -1.539 2.483 1.525", "C 1.539 2.483 1.525", "C 3.076 -0.392 -1.587", "C -3.076 -0.392 -1.587"], "at_the_reference": ["O 0.000 0.000 0.000", "C 1.193 -0.973 0.207", "C -0.189 0.987 -1.185", "C -2.087 -1.229 0.349", "C -0.350 1.258 2.113", "Si -0.292 -0.038 -2.773", "Si 1.223 -2.178 -1.245", "Si 2.773 0.048 0.321", "Si 1.268 2.187 -1.191", "Si 1.145 -2.088 1.834", "Si -1.817 2.112 -1.133", "Si -1.868 -2.184 -1.204", "Si 1.209 2.205 1.892", "C 1.247 -1.103 -2.769", "C 2.800 1.112 -1.221", "Si -3.435 0.009 0.357", "Si -1.895 -2.172 1.902", "C -1.847 -1.095 -2.733", "Si -1.902 2.209 1.902", "Si -0.355 0.019 3.463"]}, "notes_on_the_results": {"doubts": ["Though O has no moment, these aren't closed shells, as two carbon atoms beside it carry opposite moments of about 0.5 μB."]}, "run_times": ["r²SCAN relaxation of the perfect crystal, in the DFT code (2 atoms): 8 s on 8 vCPUs (AMD EPYC).", "a search of a boundary's structures on the learned potential PET-MAD (44 atoms): 53 s on 16 vCPUs (Intel Xeon).", "r²SCAN relaxation of a fault, with single points of it and of the perfect crystal, in the DFT code (44 atoms): 201 s on 16 vCPUs (AMD EPYC).", "a search of a guest's sites and forms on the learned potential PET-MAD (352 atoms): 252 s on 16 vCPUs (AMD EPYC).", "r²SCAN runs of the wide cell without a guest, in the DFT code, 2 runs (352 atoms): 33 to 88 s each on 16 vCPUs (AMD EPYC, Intel Xeon).", "r²SCAN relaxation and single point of a guest at one site, in the DFT code, 48 runs (352 atoms): 1,918 to 14,391 s each on 16 vCPUs (AMD EPYC, Intel Xeon).", "HSE06 single points on r²SCAN's structures, in the DFT code (352 atoms): 84 s on one H100.", "PBEsol search for the perfect crystal's volume, in the DFT code (2 atoms): 3 s on 8 vCPUs (AMD EPYC).", "PBEsol single points on r²SCAN's structures, in the DFT code, 3 runs (352 atoms): 588 to 750 s each on 16 vCPUs (AMD EPYC 9755, Intel Xeon 6975P-C)."]}